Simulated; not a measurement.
{"series": "Selective deposition: Ru(dmbd)(CO)₃ [tricarbonyl(2,3-dimethylbutadiene)ruthenium] on a layer of Hacac [acetylacetone (enol)] on each surface", "what_changes": "the surface", "about": "These values are gathered from the members' own records, and the series may have further members that aren't given here. A pair of members is compared in the methods that have both. The methods disagree on it if two put it in opposite orders, each by more than any stated margin, and it's otherwise too close to tell if one is within that margin. Signs are counted likewise. A percentage is null where the mean size is within the margin. Agreement between methods doesn't show that they're right.", "quantities": [{"quantity": "the whole precursor's adsorption energy on the full layer, in eV", "methods_and_checks": ["Plane-wave PAW DFT on slabs in the DFT code. Learned potentials proposed the structures, r²SCAN+rVV10 converged them, and any other method is a single point on those. Energies have no zero-point terms. Each member has the fastest of its searched reactions, by transition-state theory at 250 °C and 10 Pa, so the sort can change along the series. A product can fall back until its by-product leaves, or until a further step uses it up, which is assumed to take a second. An H atom that splits off an arriving molecule on a metal is assumed not to return. The layer is one packing in a small periodic cell, on an ideal slab, and a missing molecule repeats in every cell. A real layer has a range of gaps, and boundaries and dirt, and can spread aside to make room. A co-reactant can also change it, as by hydrolysing a silane's remaining ligands. So these numbers don't say whether a real film grows. No barrier in a layer has been checked against a measurement. Forty cases on layers were searched again, from another seed and with twice the effort. In r²SCAN+rVV10, 76 bound states moved by 0.06 eV on average (5% of the binding), and three were lower by 0.2 to 0.9 eV. 126 reactions' tops moved by 0.15 eV (13% of their mean distance from the gas's level): 12 were lower by 0.2 to 1.3 eV, and 14 higher by 0.2 to 1.0. So the fastest rate at 250 °C moved over a hundredfold on 17 of 75 faces. Both searches share their potentials and their rules for sites, and can miss the same path. These are calculated steps on ideal slabs, and no forecast of whether or where a film grows, even where the methods agree. A rule that we built on such steps called 22 of 50 published cases of selective deposition rightly (44%), where always saying “no selectivity” gets 25."], "members": [{"member": "amorphous Si₃N₄ with 4.3 NH₂ and 4.3 NH per nm²", "r²SCAN+rVV10": -0.59, "rev-vdW-DF2": -0.53, "optB88-vdW": -0.77, "HSE06-D3(BJ)": -0.61}, {"member": "bare Ru(0001)", "note": "It binds more strongly beyond a barrier to its entry.", "r²SCAN+rVV10": -0.79, "rev-vdW-DF2": -0.66, "optB88-vdW": -0.94}]}, {"quantity": "the energy of the fastest reaction's top on the full layer, from the reactants, in eV"}, {"quantity": "the whole precursor's adsorption energy on the layer with one molecule missing, in eV", "methods_and_checks": ["Plane-wave PAW DFT on slabs in the DFT code. Learned potentials proposed the structures, r²SCAN+rVV10 converged them, and any other method is a single point on those. Energies have no zero-point terms. Each member has the fastest of its searched reactions, by transition-state theory at 250 °C and 10 Pa, so the sort can change along the series. A product can fall back until its by-product leaves, or until a further step uses it up, which is assumed to take a second. An H atom that splits off an arriving molecule on a metal is assumed not to return. The layer is one packing in a small periodic cell, on an ideal slab, and a missing molecule repeats in every cell. A real layer has a range of gaps, and boundaries and dirt, and can spread aside to make room. A co-reactant can also change it, as by hydrolysing a silane's remaining ligands. So these numbers don't say whether a real film grows. No barrier in a layer has been checked against a measurement. Forty cases on layers were searched again, from another seed and with twice the effort. In r²SCAN+rVV10, 76 bound states moved by 0.06 eV on average (5% of the binding), and three were lower by 0.2 to 0.9 eV. 126 reactions' tops moved by 0.15 eV (13% of their mean distance from the gas's level): 12 were lower by 0.2 to 1.3 eV, and 14 higher by 0.2 to 1.0. So the fastest rate at 250 °C moved over a hundredfold on 17 of 75 faces. Both searches share their potentials and their rules for sites, and can miss the same path. These are calculated steps on ideal slabs, and no forecast of whether or where a film grows, even where the methods agree. A rule that we built on such steps called 22 of 50 published cases of selective deposition rightly (44%), where always saying “no selectivity” gets 25."], "members": [{"member": "amorphous Si₃N₄ with 4.3 NH₂ and 4.3 NH per nm²", "r²SCAN+rVV10": -0.78, "rev-vdW-DF2": -0.71, "optB88-vdW": -1.08, "HSE06-D3(BJ)": -0.71, "ωB97M-V": -0.86}, {"member": "bare Ru(0001)", "r²SCAN+rVV10": -1.04, "rev-vdW-DF2": -0.69, "optB88-vdW": -0.9}]}, {"quantity": "the energy of the fastest reaction's top on the layer with one molecule missing, from the reactants, in eV"}]}